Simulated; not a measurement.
{"material": "C2/m CuNbO₃(110) on Pnnm CaCl₂(100)", "family": "junctions of semiconductors and insulators", "design": {"substrate": "CaCl2", "film": "CuNbO3", "fit": 1}, "method": "One abrupt interface between two stoichiometric slabs in vacuum, at 0 K, with the film strained to the substrate. Indices are on the axes of each space group's standard setting. Each crystal was relaxed beforehand in r²SCAN+rVV10 in VASP. The learned potential PET-MAD ranked its faces and endings, and with D3 chose the arrangement, and but for magnetic metals and some other magnets set the film's thinning and inner displacements and each slab's far face, which DFT holds as they are. r²SCAN+rVV10 in our DFT code (PAW, 480 eV, dipole correction) relaxed up to 6 Å on each side of the interface, and the same atoms of each slab alone, for up to three pairs of endings. The values are those of the pair with the highest work of separation less the cost of its two cuts, which is the potential's less what the bare slabs gain in DFT. Band edges are those of the unstrained bulk crystals in HSE06, plus any spin–orbit shift from r²SCAN in VASP, lined up by the atoms' potentials in each slab's middle, and followed to the interface along any field there.", "check_against_measurements": {"summary": "The valence offsets were compared with published measurements on 103 pairs, whatever face was measured, and the conduction offsets on 40, many of them derived from measured gaps. They were 0.91 and 0.93 eV off (root mean square). Half of the valence offsets were within 0.38 eV, but 19 missed by over 1 eV, and the worst by 3.9 eV. Sorted afterwards, those with a face that is said to be made neutral by a partly filled plane, or with a warning of a field, did no better than predicting no change, and those with a gap of over 6 eV were about 1.2 eV off. The work and the dipole are unchecked. About a fifth of the library was added after this comparison: most of its magnets, ordered alloys and semimetals, every crystal of over 24 atoms, and those with Pr, Nd or a noble gas.", "properties": {"valence offset": {"bar": "missed, with a mean error in a change of 0.92 eV, against a bar of 0.35 and 1.76 for predicting no change", "least_change_taken_as_resolved": "0.95 eV"}, "conduction offset": {"bar": "missed, with a mean error in a change of 0.70 eV, against a bar of 0.35 and 1.42 for predicting no change", "least_change_taken_as_resolved": "0.95 eV"}}}, "warnings": ["Nothing tests how far the two crystals would react in time, or whether this interface could be grown. Other faces, endings or oxygen contents can give very different values."], "caution": "Some of these results are doubtful; see the notes after them.", "substrate": {"formula": "CaCl2", "space_group": "Pnnm", "lattice_lengths_A": [6.204, 6.471, 4.142], "face": "(100)", "cells_in_the_ending": 1, "outer_planes_before_relaxing": "Cl, Ca at 1.4 Å, Cl₂ at 3.0 Å (the cut goes through a plane of Cl₂, and leaves it partly filled, with Cl)", "on_the_relaxed_bare_face": "each element's outermost atom lies at a depth of 0.0 Å for Cl and 1.6 Å for Ca", "hse06_gap_eV": 7.04, "r2scan_rvv10_gap_without_spin_orbit_coupling_eV": 6.0, "spin_orbit_coupling_included": false, "bare_ionisation_energy_eV": 9.36, "bare_electron_affinity_eV": 2.31}, "film": {"formula": "CuNbO3", "space_group": "C2/m", "lattice_lengths_A": [9.458, 8.445, 6.685], "face": "(110)", "cells_in_the_ending": 1, "outer_planes_before_relaxing": "O, O at 0.9 Å, CuNbO at 1.4 Å, NbO at 1.7 Å", "on_the_relaxed_bare_face": "each element's outermost atom lies at a depth of 0.0 Å for O, 1.5 Å for Nb and 1.6 Å for Cu", "note": "The lattice lengths are the unstrained crystal's, and the bare levels the strained film's.", "hse06_gap_eV": 2.24, "r2scan_rvv10_gap_without_spin_orbit_coupling_eV": 1.28, "spin_orbit_coupling_included": true, "bare_ionisation_energy_eV": 7.07, "bare_electron_affinity_eV": 4.83}, "fit": "2 cells of CuNbO₃(110) on 3 of CaCl₂(100), with [001] along [010], in 80.4 Å² and 214 atoms; the film is strained by −1.1% and −4.0% in the plane and +3.5% along its normal", "values": {"valence_offset_eV": 1.41, "conduction_offset_eV": -3.39, "work_of_separation_J_per_m2": 0.6, "shortest_distance_across_A": 2.26, "interface_dipole_eV": -0.87, "alignment": "straddling (type I), with the lower conduction edge in CuNbO₃ and the higher valence edge in CuNbO₃"}, "standard_errors": {}, "definitions": {"valence_offset_eV": "The film's valence edge less the substrate's.", "conduction_offset_eV": "The film's conduction edge less the substrate's.", "work_of_separation_J_per_m2": "The energy to part the interface into two relaxed slabs, with the film still strained.", "shortest_distance_across_A": "The shortest distance between an atom of the substrate and one of the film.", "interface_dipole_eV": "How far joining raises the film's levels against the substrate's, from where a common vacuum level puts them."}, "search": ["the learned potential PET-MAD, with D3's dispersion, relaxed 32 placings of 2 pairs of endings, and has a work of separation of 0.62 J/m² for this one", "CaCl₂ ends, before relaxing and in one cell of its face, in Cl, Ca at 1.4 Å, Cl₂ at 3.0 Å (the cut goes through a plane of Cl₂, and leaves it partly filled, with Cl)", "CuNbO₃ ends, before relaxing and in one cell of its face, in O, O at 0.9 Å, CuNbO at 1.4 Å, NbO at 1.7 Å"], "other_endings": ["in the same DFT with CuNbO₃ ending in O, CuO at 0.5 Å, CuNbO at 0.9 Å, NbO at 1.2 Å, which ranks 0.13 J/m² behind: valence offset +1.39 eV, conduction offset −3.41 eV, dipole −1.25 eV and work of separation 0.54 J/m², with a bare ionisation energy of 6.72 eV for CuNbO₃ and O–Ca nearest across (its joined cell's furthest atom, of Cl, moved 1.15 Å; less sure, for states deep in a bare slab's gap)"], "bonding": "shortest distance across 2.26 Å (O–Ca, the film's atom first); contacts within 1.17 times their covalent radii and 0.7 Å of both atoms' shortest: O–Ca 3.7 per nm² at 2.26–2.38 Å, Nb–Cl 2.5 per nm² at 2.47–2.60 Å", "structure": {"cell_A": [[0.0, 6.471, 0.0], [-12.427, 0.0, 0.0], [0.0, 0.0, 57.6]], "symbols": "Cl Ca Cl Cl Ca Cl Cl Ca Cl Cl Ca Cl Cl Ca Cl Cl Ca Cl Cl Ca Cl Cl Ca Cl Cl Ca Cl Cl Ca Cl Cl Ca Cl Cl Ca Cl Cl Ca Cl Cl Ca Cl Cl Ca Cl Cl Ca Cl Cl Ca Cl Cl Ca Cl O O O Nb Cu O Nb Cu O O O O Cu Nb O Cu Nb O O O O O O Nb Cu O Nb Cu O O O O Cu Nb O Cu Nb O O O O O O Nb Cu O Nb Cu O O O O Cu Nb O Cu Nb O O O O O O Nb Cu O Nb Cu O O O O Cu Nb O Cu Nb O O O O O O Nb Cu O Nb Cu O O O O Cu Nb O Cu Nb O O O O O O Nb Cu O Nb Cu O O O O Cu Nb O Cu Nb O O O O O O Nb Cu O Nb Cu O O O O Cu Nb O Cu Nb O O O O O O Nb Cu O Nb Cu O O O O Cu Nb O Cu Nb O O O", "substrate_atoms": 54, "positions_from_the_learned_potential_A": [[-8.29, 2.68, 6.67], [-6.22, 3.17, 8.24], [-8.29, 4.24, 9.76], [-6.22, 0.93, 9.79], [-8.29, 6.45, 11.34], [-6.21, 5.39, 12.76], [-8.28, 2.16, 13.02], [-6.21, 3.24, 14.44], [-8.28, 4.32, 15.86], [-6.21, 1.08, 16.12], [-8.28, 0.0, 17.54], [-6.21, 5.39, 18.97], [-8.28, 2.16, 19.22], [-6.21, 3.32, 20.66], [-8.32, 4.68, 21.68], [-6.14, 1.22, 22.31], [-8.15, 0.14, 23.76], [-6.33, 4.97, 24.5], [-4.15, 2.68, 6.67], [-2.07, 3.17, 8.24], [-4.14, 4.24, 9.76], [-2.07, 0.93, 9.79], [-4.14, 6.45, 11.34], [-2.07, 5.39, 12.76], [-4.14, 2.16, 13.02], [-2.07, 3.24, 14.44], [-4.14, 4.32, 15.86], [-2.07, 1.08, 16.12], [-4.14, 0.0, 17.54], [-2.07, 5.39, 18.97], [-4.14, 2.16, 19.22], [-2.07, 3.1, 20.71], [-4.06, 4.48, 21.87], [-1.92, 0.84, 22.41], [-4.22, 6.42, 23.77], [-3.66, 2.56, 24.75], [-0.0, 2.68, 6.67], [-10.36, 3.17, 8.24], [-0.0, 4.24, 9.76], [-10.36, 0.93, 9.79], [-0.0, 6.45, 11.34], [-10.36, 5.39, 12.76], [0.0, 2.16, 13.02], [-10.36, 3.24, 14.44], [0.0, 4.32, 15.86], [-10.36, 1.08, 16.12], [0.0, 0.0, 17.54], [-10.36, 5.39, 18.97], [0.0, 2.16, 19.22], [-10.36, 3.25, 20.7], [-0.07, 4.29, 22.13], [-10.4, 1.33, 22.77], [-12.3, 6.32, 24.0], [-10.05, 4.54, 24.48], [-0.42, 4.29, 50.93], [-9.65, 0.12, 50.08], [-12.21, 1.62, 49.86], [-10.29, 1.65, 49.36], [-10.41, 5.14, 49.32], [-8.78, 2.74, 49.72], [-0.74, 3.44, 49.48], [-0.52, 0.09, 49.04], [-11.21, 3.62, 48.69], [-1.28, 5.02, 48.32], [-10.35, 1.42, 47.47], [-0.64, 2.79, 47.17], [-11.22, 6.37, 46.89], [-11.19, 3.15, 46.59], [-9.44, 3.87, 46.66], [-1.35, 1.25, 46.55], [-1.57, 4.72, 46.32], [-11.95, 4.88, 46.09], [-8.37, 6.32, 45.78], [-11.2, 2.27, 44.96], [-1.49, 3.77, 44.56], [-10.48, 6.29, 43.67], [-0.71, 1.29, 43.28], [-11.14, 1.42, 43.19], [-11.3, 4.9, 42.91], [-9.46, 2.3, 42.83], [-1.56, 3.09, 42.84], [-1.37, 6.24, 42.51], [-12.02, 3.35, 42.31], [-8.33, 4.7, 41.87], [-11.27, 1.19, 41.14], [-1.37, 2.54, 40.7], [-12.01, 6.12, 40.5], [-11.84, 2.8, 40.16], [-10.15, 3.6, 40.17], [-8.29, 0.99, 40.09], [-8.47, 4.47, 39.82], [-0.25, 4.6, 39.73], [-9.12, 6.07, 39.34], [-11.89, 2.12, 38.44], [-8.4, 3.63, 38.04], [-11.18, 6.15, 37.15], [-1.41, 1.15, 36.76], [-11.84, 1.28, 36.67], [-12.0, 4.75, 36.39], [-10.16, 2.16, 36.31], [-8.47, 2.94, 36.32], [-8.28, 6.1, 35.99], [-0.29, 3.2, 35.79], [-9.03, 4.56, 35.35], [-11.96, 1.04, 34.62], [-8.28, 2.4, 34.18], [-0.28, 5.97, 33.98], [-0.11, 2.66, 33.64], [-10.85, 3.45, 33.65], [-8.99, 0.85, 33.57], [-9.16, 4.33, 33.3], [-0.95, 4.45, 33.21], [-9.82, 5.93, 32.82], [-0.16, 1.97, 31.92], [-9.1, 3.48, 31.52], [-12.01, 5.85, 30.8], [-8.29, 0.88, 30.31], [-0.12, 0.99, 30.22], [-0.28, 4.42, 29.96], [-10.83, 1.79, 29.86], [-9.15, 2.63, 29.88], [-9.04, 5.82, 29.59], [-0.97, 2.91, 29.27], [-9.91, 4.29, 28.99], [-0.38, 0.67, 28.26], [-9.08, 2.13, 27.75], [-0.88, 5.49, 27.52], [-0.82, 2.18, 27.03], [-11.44, 2.87, 26.86], [-10.02, 0.6, 27.38], [-10.06, 4.14, 27.02], [-1.56, 3.98, 26.63], [-11.07, 5.67, 26.9], [-0.83, 1.17, 25.56], [-6.64, 4.29, 50.93], [-3.44, 0.12, 50.08], [-6.0, 1.62, 49.86], [-4.08, 1.65, 49.36], [-4.2, 5.14, 49.32], [-2.57, 2.74, 49.72], [-6.95, 3.44, 49.48], [-6.73, 0.09, 49.04], [-5.0, 3.62, 48.69], [-7.5, 5.02, 48.32], [-4.14, 1.42, 47.47], [-6.85, 2.79, 47.17], [-5.0, 6.37, 46.89], [-4.98, 3.15, 46.59], [-3.23, 3.87, 46.66], [-7.56, 1.25, 46.55], [-7.78, 4.72, 46.32], [-5.73, 4.88, 46.09], [-2.16, 6.32, 45.78], [-4.98, 2.27, 44.96], [-7.71, 3.77, 44.56], [-4.27, 6.29, 43.67], [-6.92, 1.29, 43.28], [-4.93, 1.42, 43.19], [-5.09, 4.9, 42.91], [-3.25, 2.3, 42.83], [-7.77, 3.09, 42.84], [-7.59, 6.24, 42.51], [-5.8, 3.35, 42.31], [-2.12, 4.7, 41.87], [-5.05, 1.19, 41.14], [-7.59, 2.54, 40.7], [-5.8, 6.12, 40.5], [-5.62, 2.8, 40.16], [-3.94, 3.6, 40.17], [-2.08, 0.99, 40.09], [-2.25, 4.47, 39.82], [-6.47, 4.6, 39.73], [-2.91, 6.07, 39.34], [-5.68, 2.12, 38.44], [-2.19, 3.63, 38.04], [-4.97, 6.15, 37.15], [-7.62, 1.15, 36.76], [-5.62, 1.28, 36.67], [-5.79, 4.75, 36.39], [-3.94, 2.16, 36.31], [-2.25, 2.94, 36.32], [-2.07, 6.1, 35.99], [-6.5, 3.2, 35.79], [-2.82, 4.56, 35.35], [-5.75, 1.04, 34.62], [-2.07, 2.4, 34.18], [-6.5, 5.97, 33.98], [-6.32, 2.66, 33.64], [-4.64, 3.45, 33.65], [-2.77, 0.85, 33.57], [-2.95, 4.33, 33.3], [-7.16, 4.45, 33.21], [-3.6, 5.93, 32.82], [-6.38, 1.97, 31.92], [-2.89, 3.48, 31.52], [-5.59, 5.96, 30.49], [-2.18, 0.9, 30.33], [-6.28, 1.11, 30.13], [-6.48, 4.54, 29.83], [-4.65, 2.05, 29.78], [-2.88, 2.68, 29.85], [-2.83, 5.86, 29.48], [-7.25, 2.99, 29.3], [-3.47, 4.29, 28.75], [-6.51, 0.83, 28.08], [-2.82, 2.04, 27.68], [-7.32, 5.75, 27.48], [-7.17, 2.39, 27.04], [-5.44, 3.31, 27.05], [-3.35, 0.4, 27.05], [-3.65, 3.88, 26.82], [-8.12, 4.22, 26.8], [-3.76, 5.5, 25.92], [-7.45, 1.61, 25.47]], "relaxed_positions_A": [[-8.29, 2.68, 6.67], [-6.22, 3.17, 8.24], [-8.29, 4.24, 9.76], [-6.22, 0.93, 9.79], [-8.29, 6.45, 11.34], [-6.21, 5.39, 12.76], [-8.28, 2.16, 13.02], [-6.21, 3.24, 14.44], [-8.28, 4.32, 15.86], [-6.21, 1.08, 16.12], [-8.28, 0.0, 17.54], [-6.21, 5.39, 18.97], [-8.28, 2.16, 19.22], [-6.21, 3.32, 20.64], [-8.31, 4.64, 21.74], [-6.12, 1.22, 22.29], [-8.14, 0.19, 23.74], [-6.35, 5.02, 24.58], [-4.15, 2.68, 6.67], [-2.07, 3.17, 8.24], [-4.14, 4.24, 9.76], [-2.07, 0.93, 9.79], [-4.14, 6.45, 11.34], [-2.07, 5.39, 12.76], [-4.14, 2.16, 13.02], [-2.07, 3.24, 14.44], [-4.14, 4.32, 15.86], [-2.07, 1.08, 16.12], [-4.14, 0.0, 17.54], [-2.07, 5.39, 18.97], [-4.14, 2.16, 19.22], [-2.08, 3.15, 20.65], [-4.07, 4.44, 21.91], [-1.98, 0.87, 22.34], [-4.24, 6.41, 23.78], [-3.65, 2.52, 24.78], [-0.0, 2.68, 6.67], [-10.36, 3.17, 8.24], [-0.0, 4.24, 9.76], [-10.36, 0.93, 9.79], [-0.0, 6.45, 11.34], [-10.36, 5.39, 12.76], [0.0, 2.16, 13.02], [-10.36, 3.24, 14.44], [0.0, 4.32, 15.86], [-10.36, 1.08, 16.12], [0.0, 0.0, 17.54], [-10.36, 5.39, 18.97], [0.0, 2.16, 19.22], [-10.36, 3.26, 20.65], [-0.07, 4.28, 22.12], [-10.38, 1.39, 22.73], [-12.34, 6.41, 23.84], [-10.09, 4.71, 24.56], [-0.42, 4.27, 50.93], [-9.65, 0.1, 50.08], [-12.21, 1.59, 49.86], [-10.29, 1.62, 49.36], [-10.41, 5.12, 49.32], [-8.78, 2.71, 49.72], [-0.73, 3.42, 49.48], [-0.52, 0.07, 49.04], [-11.21, 3.6, 48.69], [-1.28, 5.0, 48.32], [-10.35, 1.4, 47.47], [-0.64, 2.77, 47.17], [-11.21, 6.35, 46.89], [-11.19, 3.13, 46.59], [-9.44, 3.85, 46.66], [-1.34, 1.23, 46.55], [-1.56, 4.7, 46.33], [-11.95, 4.85, 46.09], [-8.37, 6.3, 45.78], [-11.2, 2.24, 44.96], [-1.49, 3.75, 44.56], [-10.48, 6.27, 43.67], [-0.71, 1.27, 43.28], [-11.14, 1.4, 43.19], [-11.3, 4.87, 42.91], [-9.46, 2.28, 42.83], [-1.56, 3.07, 42.84], [-1.37, 6.22, 42.51], [-12.02, 3.33, 42.31], [-8.33, 4.68, 41.87], [-11.26, 1.17, 41.14], [-1.37, 2.52, 40.7], [-12.01, 6.1, 40.5], [-11.84, 2.78, 40.16], [-10.15, 3.57, 40.17], [-8.29, 0.97, 40.09], [-8.47, 4.45, 39.82], [-0.25, 4.58, 39.73], [-9.12, 6.05, 39.34], [-11.89, 2.1, 38.44], [-8.4, 3.61, 38.04], [-11.18, 6.12, 37.15], [-1.41, 1.13, 36.76], [-11.84, 1.25, 36.67], [-12.0, 4.73, 36.39], [-10.15, 2.14, 36.31], [-8.47, 2.92, 36.32], [-8.28, 6.07, 35.99], [-0.29, 3.18, 35.79], [-9.03, 4.53, 35.35], [-11.96, 1.02, 34.62], [-8.28, 2.37, 34.18], [-0.28, 5.95, 33.98], [-0.11, 2.63, 33.64], [-10.85, 3.43, 33.66], [-8.99, 0.83, 33.57], [-9.16, 4.3, 33.3], [-0.95, 4.43, 33.21], [-9.81, 5.9, 32.82], [-0.16, 1.95, 31.92], [-9.1, 3.46, 31.52], [-12.0, 5.84, 30.82], [-8.28, 0.84, 30.34], [-0.12, 0.97, 30.22], [-0.3, 4.45, 29.96], [-10.84, 1.75, 29.84], [-9.13, 2.58, 29.9], [-8.99, 5.78, 29.62], [-0.96, 2.92, 29.27], [-9.86, 4.26, 29.03], [-0.4, 0.69, 28.25], [-9.08, 2.09, 27.77], [-0.9, 5.5, 27.52], [-0.83, 2.16, 27.0], [-11.44, 2.84, 26.87], [-10.04, 0.56, 27.46], [-10.07, 4.12, 27.09], [-1.55, 3.97, 26.64], [-11.12, 5.61, 27.09], [-0.81, 1.17, 25.51], [-6.64, 4.27, 50.93], [-3.43, 0.1, 50.08], [-5.99, 1.59, 49.86], [-4.08, 1.62, 49.36], [-4.2, 5.12, 49.32], [-2.56, 2.71, 49.72], [-6.95, 3.42, 49.48], [-6.73, 0.07, 49.04], [-5.0, 3.6, 48.69], [-7.5, 5.0, 48.32], [-4.13, 1.4, 47.47], [-6.85, 2.77, 47.17], [-5.0, 6.35, 46.89], [-4.97, 3.13, 46.59], [-3.23, 3.85, 46.66], [-7.56, 1.23, 46.55], [-7.78, 4.7, 46.33], [-5.73, 4.85, 46.09], [-2.15, 6.3, 45.78], [-4.98, 2.24, 44.96], [-7.7, 3.75, 44.56], [-4.27, 6.27, 43.67], [-6.92, 1.27, 43.28], [-4.92, 1.4, 43.19], [-5.09, 4.87, 42.91], [-3.24, 2.28, 42.83], [-7.77, 3.07, 42.84], [-7.58, 6.22, 42.51], [-5.8, 3.33, 42.31], [-2.12, 4.68, 41.87], [-5.05, 1.17, 41.14], [-7.58, 2.52, 40.7], [-5.8, 6.1, 40.5], [-5.62, 2.78, 40.16], [-3.94, 3.57, 40.17], [-2.07, 0.97, 40.09], [-2.25, 4.45, 39.82], [-6.46, 4.58, 39.73], [-2.9, 6.05, 39.34], [-5.68, 2.1, 38.44], [-2.19, 3.61, 38.04], [-4.97, 6.12, 37.15], [-7.62, 1.13, 36.76], [-5.62, 1.25, 36.67], [-5.79, 4.73, 36.39], [-3.94, 2.14, 36.31], [-2.25, 2.92, 36.32], [-2.07, 6.07, 35.99], [-6.5, 3.18, 35.79], [-2.81, 4.53, 35.35], [-5.75, 1.02, 34.62], [-2.07, 2.37, 34.18], [-6.5, 5.95, 33.98], [-6.32, 2.63, 33.64], [-4.63, 3.43, 33.66], [-2.77, 0.83, 33.57], [-2.95, 4.3, 33.3], [-7.16, 4.43, 33.21], [-3.6, 5.9, 32.82], [-6.38, 1.95, 31.92], [-2.89, 3.46, 31.52], [-5.6, 5.93, 30.49], [-2.18, 0.88, 30.32], [-6.25, 1.1, 30.12], [-6.48, 4.51, 29.85], [-4.63, 2.0, 29.77], [-2.86, 2.67, 29.85], [-2.78, 5.83, 29.48], [-7.24, 2.96, 29.31], [-3.48, 4.28, 28.77], [-6.53, 0.8, 28.08], [-2.81, 2.02, 27.69], [-7.36, 5.72, 27.5], [-7.16, 2.38, 27.04], [-5.43, 3.29, 27.06], [-3.3, 0.37, 27.03], [-3.64, 3.89, 26.84], [-8.12, 4.19, 26.84], [-3.75, 5.48, 25.91], [-7.45, 1.61, 25.47]], "largest_force_eV_per_A": 0.078}, "notes_on_the_results": {"warnings": ["CaCl₂'s bare levels, and so the dipole, are those of its partly filled plane, and may be far from a real surface's. So may the line-up, where the crystals hardly bond.", "In the slab of CuNbO₃, the elements' potentials have shifted from the bulk's by amounts that differ by 0.27 eV, and their mean places its edges.", "The joined cell has rearranged, moving an atom of Cl in CaCl₂ by 3.3 Å, and another search could end elsewhere.", "The crystals have begun to react or mix, and the values include that. These atoms have lost at least half of their shortest bonds to their own crystal, and are bonded to the other: 1 Cl of CaCl₂ (from Ca to Nb)."]}, "run_times": ["structure search with the learned potential PET-MAD and D3 (214 atoms): 616 s on 16 vCPUs (AMD EPYC).", "r²SCAN+rVV10 potentials and edges of a bulk crystal in our DFT code, 2 runs (6 to 20 atoms): 4 to 20 s each on 16 vCPUs (AMD EPYC, Intel Xeon).", "HSE06 band edges of a bulk crystal in our DFT code (6 atoms): 8 s on 16 vCPUs (AMD EPYC).", "HSE06 band edges of a bulk crystal in our DFT code (20 atoms): 8 s on 60 vCPUs (AMD EPYC).", "r²SCAN+rVV10 relaxation of a slab in our DFT code, 5 runs (54 to 214 atoms): 92 to 2,832 s each on 16 vCPUs (Intel Xeon).", "r²SCAN+rVV10 single point of a slab in our DFT code, 5 runs (54 to 214 atoms): 27 to 714 s each on 16 vCPUs (Intel Xeon)."]}